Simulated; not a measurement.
{"formula": "La7S", "space_group": "Cmcm", "property": "Bader charges", "method": {"name": "r²SCAN, with Bader's analysis of the density", "program": "our DFT code", "known_error": "In our tests on over 100 crystals, our DFT code's and VASP's mean charges of an element differed by 0.01 e in the median, and by about 0.3 e at most, in perchlorates, where our DFT code's match a calculation with all the electrons."}, "notes": ["Sites are numbered by element in the order of the structure's list, and are given only where an element's atoms differ by 0.05 e or more.", "A Bader charge is not an oxidation state: in a salt it's usually smaller, and in an alloy it also counts how the atoms share the space.", "Our own script averages the atoms' charges, and gives any maximum of the density on a bond between two like atoms of a non-metal or metalloid to those atoms.", "Electrons between the atoms, as in an electride, count as an atom's unless the density has a maximum there.", "The remaining notes are on the crystal's structure and ground state.", "r²SCAN can give a metal moments that are too large, or that the real one lacks, and can choose the wrong order."], "caution": "The crystal's structure or ground state is in some doubt; see the notes after the results.", "structure": {"cell": {"a": 3.925, "b": 12.67, "c": 22.47}, "sites": [["La", "4c", 0, -0.0201, 0.25], ["La", "8f", 0, 0.1365, 0.0306], ["La", "8f", 0, 0.3026, 0.6658], ["La", "8f", 0, 0.4207, 0.1114], ["S", "4c", 0, 0.3047, 0.25]], "relaxed_in": "r²SCAN", "starting_structure": "a guess, made by putting other elements into a known structure and scaling its cell"}, "values": {"mean_charges_e": {"La": 0.21, "S": -1.5}, "charges_of_unlike_sites_e": {"La1": 0.59, "La2": 0.0, "La3": 0.26, "La4": 0.2}, "mean_basin_volumes_Å3": {"La": 36.1, "S": 26.4}}, "ground_state": {"method": "r²SCAN", "program": "our DFT code", "energy_above_hull_meV_per_atom": 90, "magnetic_order": "ferrimagnetic", "kind_of_order_is_decided_in_this_method": false}, "notes_on_the_results": {"notes": ["The remaining notes are on the crystal's structure and ground state.", "The crystal's relaxation moved far from the starting structure.", "The magnetic order is undecided, since a rougher run with opposed spins, which are slight within the atomic spheres, ended near or below parallel spins and wasn't followed up."]}, "run_times": {"this_property": ["Our DFT code, r²SCAN single point with Bader charges, 2 runs (16 atoms, 216 k-points, spin-polarised): 5.1 to 15 min each on 16 vCPUs (AMD EPYC)."]}}